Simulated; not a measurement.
{"material": "Amm2 SrNb₆O₁₆(010) on Fm-3m MgSe(100)", "family": "junctions of semiconductors and insulators", "design": {"substrate": "MgSe", "film": "SrNb6O16", "fit": 1}, "method": "One abrupt interface between two stoichiometric slabs in vacuum, at 0 K, with the film strained to the substrate. Indices are on the axes of each space group's standard setting. Each crystal was relaxed beforehand in r²SCAN+rVV10 in VASP. The learned potential PET-MAD ranked its faces and endings, and with D3 chose the arrangement, and but for magnetic metals and some other magnets set the film's thinning and inner displacements and each slab's far face, which DFT holds as they are. r²SCAN+rVV10 in our DFT code (PAW, 480 eV, dipole correction) relaxed up to 6 Å on each side of the interface, and the same atoms of each slab alone, for up to three pairs of endings. The values are those of the pair with the highest work of separation less the cost of its two cuts, which is the potential's less what the bare slabs gain in DFT. Band edges are those of the unstrained bulk crystals in HSE06, plus any spin–orbit shift from r²SCAN in VASP, lined up by the atoms' potentials in each slab's middle, and followed to the interface along any field there.", "check_against_measurements": {"summary": "The valence offsets were compared with published measurements on 103 pairs, whatever face was measured, and the conduction offsets on 40, many of them derived from measured gaps. They were 0.91 and 0.93 eV off (root mean square). Half of the valence offsets were within 0.38 eV, but 19 missed by over 1 eV, and the worst by 3.9 eV. Sorted afterwards, those with a face that is said to be made neutral by a partly filled plane, or with a warning of a field, did no better than predicting no change, and those with a gap of over 6 eV were about 1.2 eV off. The work and the dipole are unchecked. About a fifth of the library was added after this comparison: most of its magnets, ordered alloys and semimetals, every crystal of over 24 atoms, and those with Pr, Nd or a noble gas.", "properties": {"valence offset": {"bar": "missed, with a mean error in a change of 0.92 eV, against a bar of 0.35 and 1.76 for predicting no change", "least_change_taken_as_resolved": "0.95 eV"}, "conduction offset": {"bar": "missed, with a mean error in a change of 0.70 eV, against a bar of 0.35 and 1.42 for predicting no change", "least_change_taken_as_resolved": "0.95 eV"}}}, "known_limit": "Our DFT code often warns that a k-mesh, which is shifted off Γ, lacks the crystal's symmetry. For 107 bulk crystals with that warning, the HSE06 gaps were within 0.1 eV of VASP's. Its effect on the slabs is untested.", "warnings": ["Nothing tests how far the two crystals would react in time, or whether this interface could be grown. Other faces, endings or oxygen contents can give very different values."], "caution": "Some of these results are doubtful; see the notes after them.", "substrate": {"formula": "MgSe", "space_group": "Fm-3m", "lattice_lengths_A": [5.451, 5.451, 5.451], "face": "(100)", "cells_in_the_ending": 1, "outer_planes_before_relaxing": "MgSe, MgSe at 2.7 Å", "on_the_relaxed_bare_face": "each element's outermost atom lies at a depth of 0.0 Å for Se and 0.2 Å for Mg", "hse06_gap_eV": 2.54, "r2scan_rvv10_gap_without_spin_orbit_coupling_eV": 2.47, "spin_orbit_coupling_included": true, "bare_ionisation_energy_eV": 5.51, "bare_electron_affinity_eV": 2.97}, "film": {"formula": "SrNb6O16", "space_group": "Amm2", "lattice_lengths_A": [3.858, 10.317, 14.805], "face": "(010)", "cells_in_the_ending": 1, "outer_planes_before_relaxing": "O₂, Nb₂O₃ at 0.6 Å, Nb₂O₃ at 1.9 Å, O₃ at 2.5 Å (the cut goes through a plane of O₃, and leaves it partly filled, with O₂)", "on_the_relaxed_bare_face": "each element's outermost atom lies at a depth of 0.0 Å for O, 0.9 Å for Nb and 4.7 Å for Sr", "note": "The lattice lengths are the unstrained crystal's, and the bare levels the strained film's.", "hse06_gap_eV": 3.14, "r2scan_rvv10_gap_without_spin_orbit_coupling_eV": 2.19, "spin_orbit_coupling_included": true, "bare_ionisation_energy_eV": 8.65, "bare_electron_affinity_eV": 5.51}, "fit": "1 cell of SrNb₆O₁₆(010) on 4 of MgSe(100), with [100] along [011], in 59.4 Å² and 148 atoms; the film is strained by +4.1% and −0.1% in the plane and −1.8% along its normal", "values": {"valence_offset_eV": -2.97, "conduction_offset_eV": -2.37, "work_of_separation_J_per_m2": 0.65, "shortest_distance_across_A": 1.97, "interface_dipole_eV": 0.17, "alignment": "staggered (type II), with the lower conduction edge in SrNb₆O₁₆ and the higher valence edge in MgSe"}, "standard_errors": {"valence_offset_eV": 0.2, "conduction_offset_eV": 0.2, "interface_dipole_eV": 0.2}, "definitions": {"valence_offset_eV": "The film's valence edge less the substrate's.", "conduction_offset_eV": "The film's conduction edge less the substrate's.", "work_of_separation_J_per_m2": "The energy to part the interface into two relaxed slabs, with the film still strained.", "shortest_distance_across_A": "The shortest distance between an atom of the substrate and one of the film.", "interface_dipole_eV": "How far joining raises the film's levels against the substrate's, from where a common vacuum level puts them.", "standard_errors": "Rough allowances for tied endings, a field in a slab, charge in r²SCAN's bands or a semimetal's gap on the k-mesh. They aren't statistical, and leave out the method's own error."}, "search": ["the learned potential PET-MAD, with D3's dispersion, relaxed 32 placings of 2 pairs of endings, and has a work of separation of 0.79 J/m² for this one", "MgSe ends, before relaxing and in one cell of its face, in MgSe, MgSe at 2.7 Å", "SrNb₆O₁₆ ends, before relaxing and in one cell of its face, in O₂, Nb₂O₃ at 0.6 Å, Nb₂O₃ at 1.9 Å, O₃ at 2.5 Å (the cut goes through a plane of O₃, and leaves it partly filled, with O₂)"], "other_endings": ["in the same DFT with SrNb₆O₁₆ ending in O, SrNb₂O₄ at 1.3 Å, O₃ at 2.7 Å (the cut goes through a plane of O₃, and leaves it partly filled, with O), which ranks 0.10 J/m² behind: valence offset −2.26 eV, conduction offset −1.66 eV, dipole −0.19 eV and work of separation 0.56 J/m², with a bare ionisation energy of 7.58 eV for SrNb₆O₁₆ and O–Mg nearest across (its joined cell's furthest atom, of Mg, moved 0.77 Å; less sure, for a field in a slab)"], "bonding": "shortest distance across 1.97 Å (O–Mg, the film's atom first); contacts within 1.17 times their covalent radii and 0.7 Å of both atoms' shortest: O–Mg 8.4 per nm² at 1.97–2.20 Å, Nb–Se 1.7 per nm² at 2.43 Å", "structure": {"cell_A": [[3.854, 0.0, 0.0], [0.0, 15.418, 0.0], [0.0, 0.0, 53.76]], "symbols": "Mg Se Mg Se Mg Se Mg Se Mg Se Mg Se Mg Se Mg Se Mg Se Mg Se Mg Se Mg Se Mg Se Mg Se Mg Se Mg Se Mg Se Mg Se Mg Se Mg Se Mg Se Mg Se Mg Se Mg Se Mg Se Mg Se Mg Se Mg Se O Sr Nb Nb O O O O O O O O Nb Nb O O O O Nb Nb O O O O Sr Nb Nb O O O O O O O O Nb Nb O O O O Nb Nb O O O O Sr Nb Nb O O O O O O O O Nb Nb O O O O Nb Nb O O O O Sr Nb Nb O O O O O O O O Nb Nb O O O O Nb Nb O O O", "substrate_atoms": 56, "positions_from_the_learned_potential_A": [[0.01, 3.85, 7.64], [1.93, 1.92, 7.43], [1.93, 1.93, 10.17], [3.85, 3.85, 10.27], [0.0, 3.85, 12.96], [1.93, 1.93, 12.96], [1.93, 1.93, 15.69], [0.0, 3.85, 15.69], [0.0, 3.85, 18.41], [1.93, 1.93, 18.41], [1.92, 1.91, 21.2], [3.85, 3.89, 21.1], [3.85, 0.06, 23.8], [1.93, 1.94, 23.96], [0.01, 7.71, 7.64], [1.93, 5.77, 7.43], [1.93, 5.78, 10.17], [3.85, 7.71, 10.27], [0.0, 7.71, 12.96], [1.93, 5.78, 12.96], [1.93, 5.78, 15.69], [0.0, 7.71, 15.69], [0.0, 7.71, 18.41], [1.93, 5.78, 18.41], [1.93, 5.91, 21.22], [0.0, 7.75, 21.09], [3.85, 3.7, 23.69], [1.92, 5.6, 23.94], [0.01, 11.56, 7.64], [1.93, 9.63, 7.43], [1.93, 9.64, 10.17], [3.85, 11.56, 10.27], [0.0, 11.56, 12.96], [1.93, 9.64, 12.96], [1.93, 9.64, 15.69], [0.0, 11.56, 15.69], [0.0, 11.56, 18.41], [1.93, 9.64, 18.41], [1.93, 9.65, 21.07], [3.85, 11.51, 21.13], [3.85, 6.75, 25.15], [3.84, 9.19, 24.52], [0.01, 15.41, 7.64], [1.93, 13.48, 7.43], [1.93, 13.49, 10.17], [3.85, 15.42, 10.27], [0.0, 15.42, 12.96], [1.93, 13.49, 12.96], [1.93, 13.49, 15.69], [0.0, 15.42, 15.69], [0.0, 15.42, 18.41], [1.93, 13.49, 18.41], [1.93, 13.4, 21.22], [3.85, 0.02, 21.09], [1.91, 11.88, 25.5], [1.93, 13.7, 23.81], [3.85, 2.77, 46.33], [1.88, 7.51, 44.47], [3.8, 4.3, 45.31], [0.09, 1.2, 44.94], [1.9, 4.85, 45.67], [1.93, 1.37, 45.1], [3.85, 14.78, 45.18], [3.81, 8.96, 44.9], [3.82, 3.17, 43.86], [3.83, 5.97, 44.04], [3.8, 11.95, 43.9], [1.89, 9.9, 43.3], [3.79, 10.04, 43.42], [3.73, 13.76, 43.46], [1.89, 14.03, 43.35], [3.84, 0.81, 43.01], [3.83, 8.26, 42.19], [1.89, 6.28, 42.23], [3.75, 6.13, 42.05], [3.72, 2.41, 41.85], [1.88, 2.33, 41.75], [3.82, 4.31, 41.53], [3.84, 13.72, 41.51], [3.84, 10.66, 41.39], [1.91, 15.06, 40.18], [0.02, 12.15, 40.18], [0.1, 8.88, 40.17], [1.92, 12.4, 40.17], [1.92, 9.04, 40.18], [0.01, 6.8, 40.17], [3.83, 1.38, 40.18], [3.85, 10.66, 38.92], [3.85, 13.75, 38.88], [3.82, 4.12, 38.65], [1.91, 1.98, 38.47], [0.01, 2.15, 38.3], [3.73, 5.96, 38.34], [1.9, 6.17, 38.3], [3.83, 8.31, 38.18], [3.83, 0.59, 37.11], [1.9, 13.88, 36.98], [3.73, 13.68, 36.95], [3.79, 9.87, 36.98], [1.9, 9.68, 36.82], [3.81, 11.82, 36.63], [3.85, 6.04, 36.41], [3.85, 2.95, 36.37], [1.91, 7.35, 35.11], [0.02, 4.44, 35.11], [0.1, 1.17, 35.11], [1.92, 4.69, 35.11], [1.92, 1.33, 35.11], [0.01, 14.51, 35.11], [3.83, 9.09, 35.11], [3.85, 2.95, 33.85], [3.85, 6.04, 33.81], [3.82, 11.82, 33.59], [1.91, 9.68, 33.4], [0.01, 9.86, 33.23], [3.73, 13.67, 33.28], [1.9, 13.88, 33.24], [3.83, 0.6, 33.11], [3.83, 8.3, 32.04], [1.9, 6.17, 31.91], [3.73, 5.97, 31.88], [3.79, 2.16, 31.92], [1.9, 1.97, 31.75], [3.81, 4.12, 31.41], [3.85, 13.76, 31.38], [3.84, 10.6, 31.28], [1.91, 14.99, 30.44], [3.82, 12.11, 30.13], [0.09, 8.83, 30.03], [1.91, 12.44, 30.11], [1.91, 9.04, 30.0], [0.01, 6.73, 29.96], [3.84, 1.25, 30.11], [0.0, 10.9, 28.74], [3.84, 13.94, 28.84], [0.0, 3.26, 27.91], [1.91, 1.1, 28.28], [0.0, 1.48, 28.16], [3.85, 5.23, 28.54], [1.94, 5.01, 28.86], [3.83, 8.5, 28.05], [3.84, 0.22, 26.58], [1.91, 13.5, 26.93], [3.83, 13.79, 27.01], [3.83, 9.93, 26.87], [1.91, 10.31, 26.82], [3.84, 11.98, 26.12], [3.85, 5.99, 26.95]], "relaxed_positions_A": [[0.01, 3.85, 7.64], [1.93, 1.92, 7.43], [1.93, 1.93, 10.17], [3.85, 3.85, 10.27], [0.0, 3.85, 12.96], [1.93, 1.93, 12.96], [1.93, 1.93, 15.69], [0.0, 3.85, 15.69], [0.0, 3.85, 18.41], [1.93, 1.93, 18.41], [1.93, 1.92, 21.16], [3.85, 3.88, 21.1], [3.85, 0.11, 23.76], [1.93, 1.95, 24.01], [0.01, 7.71, 7.64], [1.93, 5.77, 7.43], [1.93, 5.78, 10.17], [3.85, 7.71, 10.27], [0.0, 7.71, 12.96], [1.93, 5.78, 12.96], [1.93, 5.78, 15.69], [0.0, 7.71, 15.69], [0.0, 7.71, 18.41], [1.93, 5.78, 18.41], [1.93, 5.9, 21.17], [0.0, 7.75, 21.13], [3.85, 3.69, 23.66], [1.93, 5.58, 23.94], [0.01, 11.56, 7.64], [1.93, 9.63, 7.43], [1.93, 9.64, 10.17], [3.85, 11.56, 10.27], [0.0, 11.56, 12.96], [1.93, 9.64, 12.96], [1.93, 9.64, 15.69], [0.0, 11.56, 15.69], [0.0, 11.56, 18.41], [1.93, 9.64, 18.41], [1.93, 9.64, 21.03], [3.85, 11.51, 21.19], [3.86, 6.7, 25.12], [3.84, 9.17, 24.53], [0.01, 15.41, 7.64], [1.93, 13.48, 7.43], [1.93, 13.49, 10.17], [3.85, 15.42, 10.27], [0.0, 15.42, 12.96], [1.93, 13.49, 12.96], [1.93, 13.49, 15.69], [0.0, 15.42, 15.69], [0.0, 15.42, 18.41], [1.93, 13.49, 18.41], [1.93, 13.39, 21.22], [3.85, 0.01, 21.12], [1.9, 11.84, 25.52], [1.93, 13.74, 23.92], [3.84, 2.79, 46.34], [1.87, 7.53, 44.48], [3.8, 4.32, 45.32], [0.08, 1.22, 44.95], [1.89, 4.87, 45.68], [1.93, 1.39, 45.11], [3.84, 14.8, 45.19], [3.81, 8.98, 44.91], [3.82, 3.19, 43.87], [3.82, 5.99, 44.05], [3.79, 11.97, 43.91], [1.88, 9.92, 43.31], [3.78, 10.07, 43.43], [3.72, 13.78, 43.47], [1.89, 14.06, 43.36], [3.83, 0.83, 43.02], [3.82, 8.28, 42.2], [1.88, 6.3, 42.24], [3.75, 6.15, 42.06], [3.71, 2.43, 41.86], [1.88, 2.35, 41.76], [3.82, 4.34, 41.54], [3.84, 13.74, 41.52], [3.84, 10.68, 41.4], [1.9, 15.08, 40.19], [0.01, 12.17, 40.19], [0.09, 8.9, 40.18], [1.91, 12.42, 40.18], [1.91, 9.06, 40.19], [0.0, 6.82, 40.18], [3.82, 1.4, 40.19], [3.84, 10.68, 38.93], [3.84, 13.78, 38.89], [3.81, 4.14, 38.66], [1.9, 2.0, 38.48], [0.01, 2.17, 38.31], [3.73, 5.99, 38.35], [1.89, 6.19, 38.31], [3.82, 8.33, 38.19], [3.82, 0.61, 37.12], [1.89, 13.9, 36.99], [3.72, 13.7, 36.96], [3.78, 9.89, 36.99], [1.89, 9.7, 36.83], [3.81, 11.85, 36.64], [3.84, 6.07, 36.42], [3.84, 2.97, 36.38], [1.9, 7.37, 35.12], [0.01, 4.46, 35.12], [0.09, 1.19, 35.12], [1.91, 4.71, 35.12], [1.91, 1.35, 35.12], [0.0, 14.53, 35.12], [3.82, 9.11, 35.12], [3.84, 2.97, 33.86], [3.84, 6.07, 33.82], [3.81, 11.85, 33.6], [1.9, 9.71, 33.41], [0.01, 9.88, 33.24], [3.73, 13.69, 33.29], [1.89, 13.9, 33.25], [3.82, 0.62, 33.12], [3.82, 8.32, 32.05], [1.89, 6.19, 31.92], [3.72, 5.99, 31.89], [3.78, 2.18, 31.93], [1.89, 1.99, 31.76], [3.81, 4.14, 31.46], [3.84, 13.74, 31.4], [3.84, 10.64, 31.31], [1.9, 14.98, 30.43], [3.79, 12.11, 30.1], [0.1, 8.86, 30.01], [1.9, 12.43, 30.1], [1.91, 9.03, 30.05], [0.01, 6.76, 29.99], [3.83, 1.23, 30.16], [-0.0, 10.79, 28.81], [3.83, 13.88, 28.81], [-0.0, 3.28, 27.95], [1.91, 1.11, 28.36], [-0.01, 1.49, 28.19], [3.89, 5.26, 28.54], [1.94, 5.04, 28.89], [3.83, 8.45, 28.06], [3.83, 0.27, 26.64], [1.9, 13.47, 27.0], [3.82, 13.8, 26.95], [3.82, 9.88, 26.86], [1.9, 10.27, 26.83], [3.83, 11.94, 26.17], [3.88, 6.01, 26.96]], "largest_force_eV_per_A": 0.075}, "notes_on_the_results": {"warnings": ["Alone, the slab of SrNb₆O₁₆ carries a field, by which its bare levels were moved 0.14 eV.", "In the slab of SrNb₆O₁₆, the elements' potentials have shifted from the bulk's by amounts that differ by 0.44 eV, and their mean places its edges.", "SrNb₆O₁₆'s bare levels, and so the dipole, are those of its partly filled plane, and may be far from a real surface's. So may the line-up, where the crystals hardly bond.", "In r²SCAN's narrower gaps the two crystals' bands overlap, so charge that passes between them may make the offsets too small.", "The joined cell has rearranged, moving an atom of Mg in MgSe by 2.6 Å and an atom of O in SrNb₆O₁₆ by 1.3 Å, and another search could end elsewhere.", "Alone, the slab of SrNb₆O₁₆ has rearranged, moving an atom of O by 1.5 Å, much as in the joined cell. Its bare levels are that slab's, and the work is measured against it."]}, "run_times": ["structure search with the learned potential PET-MAD and D3 (148 atoms): 705 s on 16 vCPUs (AMD EPYC).", "r²SCAN+rVV10 potentials and edges of a bulk crystal in our DFT code, 2 runs (2 to 23 atoms): 5 to 10 s each on 16 vCPUs (AMD EPYC).", "HSE06 band edges of a bulk crystal in our DFT code (2 atoms): 6 s on 16 vCPUs (AMD EPYC).", "HSE06 band edges of a bulk crystal in our DFT code (23 atoms): 8 s on 60 vCPUs (AMD EPYC).", "r²SCAN+rVV10 relaxation of a slab in our DFT code, 5 runs (56 to 148 atoms): 64 to 789 s each on 16 vCPUs (AMD EPYC, Intel Xeon).", "r²SCAN+rVV10 single point of a slab in our DFT code, 5 runs (56 to 148 atoms): 74 to 387 s each on 16 vCPUs (Intel Xeon)."]}